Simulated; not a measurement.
{"series": "Adsorption of the compounds MMe3 on a free monolayer of MoS₂", "what_changes": "the central atom M", "about": "These values are gathered from the members' own records, and the series may have further members that aren't given here. A pair of members is compared in the methods that have both. The methods disagree on it if two put it in opposite orders, each by more than any stated margin, and it's otherwise too close to tell if one is within that margin. Signs are counted likewise. A percentage is null where the mean size is within the margin. Agreement between methods doesn't show that they're right.", "quantities": [{"quantity": "adsorption energy, in eV", "methods_and_checks": ["Plane-wave PAW DFT, with one adsorbate in a periodic slab's cell. A learned potential proposed the poses, r²SCAN+rVV10 relaxed the best, and the other functionals took its lowest structure, which they relaxed again on metals and left as it was elsewhere, so another form may be lower in them. Each value is for the lowest structure found in which the adsorbate stays whole, counted from the clean slab and the free adsorbate, and is negative for binding. A member that reacted in every start, or in effect in its lowest structure, is missing. Reactions weren't searched for and no barrier was calculated, so a member with no remark on a lower product may be only metastable too. Members can also differ in their cell, as each one's coverage shows, and unlike surfaces in their slab's thickness and in how fully they're ended."], "members": [{"member": "BMe3", "note": "0.7 per nm²; no bond to the surface; its class is unchecked against measurements", "r²SCAN+rVV10": -0.36, "rev-vdW-DF2": -0.36, "RPBE-D3": -0.4, "HSE06-D3": -0.51, "ωB97M-V": -0.45}, {"member": "AlMe3", "note": "0.7 per nm²; Al partly bonded to the surface's S at 2.80 Å; counted from the monomer, though its vapour can be largely dimers; its class is unchecked against measurements", "r²SCAN+rVV10": -0.54, "rev-vdW-DF2": -0.51, "RPBE-D3": -0.59, "HSE06-D3": -0.78, "ωB97M-V": -0.61}, {"member": "GaMe3", "note": "0.7 per nm²; no bond to the surface; its class is unchecked against measurements", "r²SCAN+rVV10": -0.49, "rev-vdW-DF2": -0.47, "RPBE-D3": -0.54, "HSE06-D3": -0.72, "ωB97M-V": -0.57}, {"member": "InMe3", "note": "0.7 per nm²; In partly bonded to the surface's S at 3.05 Å; its class is unchecked against measurements", "r²SCAN+rVV10": -0.56, "rev-vdW-DF2": -0.52, "RPBE-D3": -0.61, "HSE06-D3": -0.82, "ωB97M-V": -0.63}], "agreement": {"margin": 0.05, "all methods": {"on_each_member's_sign": {"agree": 4, "disagree": 0}, "on_each_pair's_order": {"agree": 3, "disagree": 0, "too_close_to_tell": 3}}, "rev-vdW-DF2 against r²SCAN+rVV10": {"on_each_member's_sign": {"agree": 4, "disagree": 0}, "on_each_pair's_order": {"agree": 3, "disagree": 0, "too_close_to_tell": 3}, "mean_difference": 0.0225, "mean_absolute_difference_as_percent_of_the_mean_size": 4.6, "mean_absolute_difference_in_changes_between_members_as_percent_of_their_mean_size": 20.0}, "RPBE-D3 against r²SCAN+rVV10": {"on_each_member's_sign": {"agree": 4, "disagree": 0}, "on_each_pair's_order": {"agree": 4, "disagree": 0, "too_close_to_tell": 2}, "mean_difference": -0.0475, "mean_absolute_difference_as_percent_of_the_mean_size": 9.7, "mean_absolute_difference_in_changes_between_members_as_percent_of_their_mean_size": 4.6}, "HSE06-D3 against r²SCAN+rVV10": {"on_each_member's_sign": {"agree": 4, "disagree": 0}, "on_each_pair's_order": {"agree": 4, "disagree": 0, "too_close_to_tell": 2}, "mean_difference": -0.22, "mean_absolute_difference_as_percent_of_the_mean_size": 45.1, "mean_absolute_difference_in_changes_between_members_as_percent_of_their_mean_size": 52.3}, "ωB97M-V against r²SCAN+rVV10": {"on_each_member's_sign": {"agree": 4, "disagree": 0}, "on_each_pair's_order": {"agree": 4, "disagree": 0, "too_close_to_tell": 2}, "mean_difference": -0.0775, "mean_absolute_difference_as_percent_of_the_mean_size": 15.9, "mean_absolute_difference_in_changes_between_members_as_percent_of_their_mean_size": 10.8}}}]}